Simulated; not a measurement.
{"formula": "Cs2TeF6", "space_group": "P6_3mc", "property": "orbital make-up of the electronic states", "method": {"name": "r²SCAN, with Löwdin's projections of the states", "program": "our DFT code", "known_error": "In our tests on 61 crystals, our DFT code and VASP agreed within 0.05 eV on a centre and 1 point on a share nine times in ten, but another choice of orbitals often changes a share by 10 to 60% of itself, and typically moves a centre by 0.1 eV, or by 0.3 for an early metal's d and 0.7 for a metal's p."}, "notes": ["Our DFT code projects the states on free atoms' orbitals, made orthogonal by Löwdin's method, and our own script averages over energy, so counts and shares are approximate.", "A shell's centre is the mean energy of the middle 80% of its filled states, over all its element's atoms, and its marks are the means around their 10% and 90% points. Its count includes its share of the bonds, so a formally empty shell has one too.", "What a shell has below the lowest energy that is counted, as in the 2s bands of N, O and F, is left out, so its count can be short.", "Energies are from the valence-band top, and states are counted down to −12 eV, or −17 for Cs 5p and Te 5s. A shell may have gaps between its marks, so its centre is a mean and needn't be a level. Weight in a distant band can pull a mark far out, and the centre too.", "The shares of the highest filled and the lowest empty state are means over any states that are degenerate with them. Those within 0.3 eV can differ, since a flatter band nearby can outweigh that state.", "The rest of the states lies in shells that aren't named, such as most elements' outer s, or in no orbital, as between the atoms. Most metals' empty p shells aren't projected on, so their neighbours' counts and shares take in part of that weight.", "The empty d shell of Cs isn't projected on, so the other atoms' shares take in part of that weight.", "These states are calculated without spin–orbit coupling, which would split Cs 5p and Te 5p.", "The remaining notes are on the crystal's structure and ground state.", "The gap of a halide in r²SCAN is typically 25 to 35% too narrow, by our tests.", "With spin–orbit coupling a gap in r²SCAN is usually too narrow, so it needn't be nearer the real one than the gap without."], "values": {"filled_shells": {"Cs 5p": {"electrons_per_atom": 6.0, "centre_eV": -6.1, "lower_mark_eV": -6.6, "upper_mark_eV": -4.8}, "Te 5s": {"electrons_per_atom": 1.6, "centre_eV": -8.06, "lower_mark_eV": -10.7, "upper_mark_eV": 0.0}, "Te 5p": {"electrons_per_atom": 1.5, "centre_eV": -5.41, "lower_mark_eV": -6.3, "upper_mark_eV": -2.0}, "F 2p": {"electrons_per_atom": 5.7, "centre_eV": -3.26, "lower_mark_eV": -5.8, "upper_mark_eV": -1.9}}, "shares_within_0.3_eV_of_the_valence_band_top_percent": {"F 2p": 68, "Te 5s": 22, "Te 5p": 6, "the rest": 4}, "shares_within_0.3_eV_of_the_conduction_band_bottom_percent": {"Te 5p": 49, "F 2p": 21, "Te 5s": 4, "the rest": 25}, "shares_of_the_highest_filled_state_percent": {"F 2p": 70, "Te 5s": 21, "Te 5p": 6, "the rest": 3}, "shares_of_the_lowest_empty_state_percent": {"Te 5p": 46, "F 2p": 20, "Te 5s": 4, "the rest": 29}}, "structure": {"cell": {"a": 6.884, "c": 9.363}, "sites": [["Cs", "2a", 0, 0, 0], ["Cs", "2b", "1/3", "2/3", 0.2479], ["Te", "2b", "1/3", "2/3", 0.8108], ["F", "6c", 0.1607, 0.8393, 0.7478], ["F", "6c", 0.4573, 0.5427, 0.9507]], "relaxed_in": "r²SCAN", "starting_structure": "a guess, made by putting other elements into another crystal's structure, and relaxing or resizing it with learned potentials"}, "ground_state": {"method": "r²SCAN", "program": "our DFT code", "energy_above_hull_meV_per_atom": 0, "magnetic_order": "none"}, "notes_on_the_results": {"notes": ["The highest energy at which Cs 5p holds most of the states is −5.74 eV, with no empty range between that and the next filled states."]}, "run_times": {"this_property": ["Our DFT code, r²SCAN single point with density of states (18 atoms, 75 k-points, 600-point k-mesh for the density of states): 30 s on 16 vCPUs (AMD EPYC)."]}}